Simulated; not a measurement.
{"property": "nucleation of a metal on a surface: a small cluster, flat against heaped", "metal": "Re", "atoms": 6, "substrate": "bare WC(0001), ending in W", "series": ["Re clusters on bare WC(0001), ending in W, by the number of atoms", "Clusters of 6 atoms on bare WC(0001), ending in W, by the metal", "Clusters of 6 Re atoms, by the substrate"], "slab": "The slab was cut from the bulk crystal, with 7 atomic layers, and W outermost on both sides. The lowest 3 are held at the bulk's places. Its cell has 84 atoms.", "method": "Plane-wave PAW DFT, with a dipole correction, a 3×3 k-mesh and 0.15 eV of Gaussian smearing, from which the energies are extrapolated to none. r²SCAN+rVV10 (cutoff 450 eV) chose the structures. RPBE (420 eV) and PBEsol (420 eV) relaxed those again wherever they give a value, with no wider search. All are on r²SCAN+rVV10's lattice. In the DFT code each final energy had a search for lower electronic states with collinear spins, which doesn't try every magnetic order. There is no spin–orbit, zero-point or thermal term, and no vibrations were calculated. The free atom is in each method's lowest state, which needn't be the real atom's.", "search": "The learned potentials PET-MAD-S v1.6.0 and PET-OMat-S v1.0.0 (with D3) and a third one relaxed 490 random, grown and altered starts, and any that split or came within 4.3 Å of its periodic image was dropped. r²SCAN+rVV10 at 450 eV on a 2×2 k-mesh shifted off Γ began to relax 21 of their low structures, and went on with 3, of which 2 had the full settings. A potential also chose some of the relaxations' steps, but every structure here ends on DFT's own forces (at most 0.06 eV/Å, or 0.08 in the other relaxed methods).", "definitions": "A cluster is heaped if an atom sits on top of others, or stands over 1.2 Å above one and clearly further from the slab, so an upright one counts. Any other is called flat, and can be tilted, puckered or even three-dimensional. Either may be a saddle. One under which a bond of the slab has parted counts apart, as reacted. Reactions, alloying and defects weren't searched for. But for their difference, the energies are of the lower of flat and heaped, and a positive binding is a gain.", "known_errors": "This method missed our own marks against measurements. In r²SCAN+rVV10, dimers' binding on metals had a median error of 47% (0.09 eV; always guessing the measured median gives 34%), too strong in 6 of 14, with the right sign in 10 of 11 changes over 0.1 eV. Lone atoms' binding, nearly all on metals, had a median error of 26% (0.53 eV; always guessing the measured median gives 15%), too strong in 21 of 26, with the right sign in 48 of 62 changes over 0.1 eV. Whether the flat cluster of six is the lower gave the observed wetting in 50 of 59 pairs, and wrongly said 'wets' in 9 and 'does not wet' in 0, while guessing that metals alone are wetted gets 50. No nitride, silica or passivated face was among these. A search of twice the effort from another seed, on 25 random pairs of this sort, ended over 0.1 eV lower for 8 of 129 structures and as much higher for 1 (by at most 1.2 eV, or 11% of that one's binding against free atoms). It found 6 forms that the first hadn't, and missed 3. With a denser mesh (and a metal one layer thicker) or a wider sheet, the binding per atom of 12 clusters of four against free atoms moved by at most 0.09 eV (2%). Heaped less flat moved by at most 0.11 eV (10% of its mean size), but for one case whose new search missed the lowest heap, by 2.0 eV.", "energies_eV": {"heaped less flat, for the whole cluster (positive if flat is lower)": {"r²SCAN+rVV10": 1.47, "RPBE": 1.28, "PBEsol": 1.48}, "binding per atom, against lone adatoms": {"r²SCAN+rVV10": 0.6, "RPBE": 0.47, "PBEsol": 0.63}, "binding of the last atom, against a lone adatom": {"r²SCAN+rVV10": 1.36, "RPBE": 1.15, "PBEsol": 1.32}, "energy per atom over the bulk metal": {"r²SCAN+rVV10": 1.09, "RPBE": 0.96, "PBEsol": 1.09}, "binding per atom, against free atoms": {"r²SCAN+rVV10": 6.87, "RPBE": 6.08, "PBEsol": 7.7}, "binding against two clusters, of 4 and 2 atoms": {"r²SCAN+rVV10": 2.08, "RPBE": 1.83, "PBEsol": 2.14}, "binding against two clusters, of 3 and 3 atoms": {"r²SCAN+rVV10": 2.35, "RPBE": 2.26, "PBEsol": 2.5}}, "agreement_on_the_sign": {"heaped less flat, for the whole cluster (positive if flat is lower)": "all 3 methods agree", "binding per atom, against lone adatoms": "all 3 methods agree"}, "structures_in_r²SCAN+rVV10": {"surface_cell_ang": [[10.07, 0.0], [-5.04, 8.72]], "flat": {"shape": "planar", "raised_atoms": 0, "distances_between_neighbours_ang": [2.45, 2.45, 2.51, 2.51, 2.57, 2.57, 2.8, 2.8, 2.86], "each_atom's_nearest_in_the_slab_ang": ["W 2.47, W 2.59, W 2.73", "W 2.65, W 2.68, W 2.91", "W 2.55, W 2.70, W 2.70", "W 2.65, W 2.68, W 2.91", "W 2.47, W 2.59, W 2.73", "W 2.51, W 2.51"], "heights_over_the_clean_slab's_highest_atom_but_H_ang": [2.0, 2.18, 2.09, 2.18, 2.0, 2.03], "largest_move_of_a_slab_atom_but_H_ang": 0.07, "bader_charge_e": -2.12, "atoms'_Hirshfeld_moments_muB": [0.1, 0.4, 0.0, -0.4, -0.1, 0.0], "moment_of_the_cell_muB": 0.0, "work_function_eV": 4.34, "binding_within_the_cluster_lifted_off_and_frozen_eV": 17.04, "binding_of_that_frozen_cluster_to_the_slab_eV": 24.19, "distance_to_its_periodic_image_ang": 5.4, "atoms_from_its_middle_ang": ["Re -3.10 0.22 -0.08", "Re -0.91 1.29 0.10", "Re -0.70 -1.21 0.01", "Re 1.57 -0.14 0.10", "Re 1.74 -2.58 -0.08", "Re 1.39 2.42 -0.05"], "nearest_slab_atoms_ang": ["W -2.49 1.59 -2.04", "W 2.63 -1.36 -2.04", "W 0.00 3.04 -2.04", "W 2.63 1.52 -2.04", "W 0.05 0.08 -2.06", "W 0.05 -2.82 -2.02", "W -2.47 -1.37 -2.02", "W 2.56 -4.25 -2.07", "W -4.96 0.09 -2.07", "W 2.56 4.44 -2.03", "C -3.30 0.10 -3.45", "C 1.74 -2.81 -3.45"]}, "heaped": {"shape": "three-dimensional", "raised_atoms": 1, "distances_between_neighbours_ang": [2.4, 2.42, 2.49, 2.49, 2.51, 2.53, 2.53, 2.55, 2.56, 2.67], "each_atom's_nearest_in_the_slab_ang": ["W 2.59, W 2.76, W 2.90", "W 2.49, W 2.56, W 2.63", "W 3.77", "W 2.53, W 2.64", "W 2.52, W 2.63", "W 2.64, W 2.80, W 2.98"], "heights_over_the_clean_slab's_highest_atom_but_H_ang": [2.24, 1.95, 3.86, 2.07, 2.1, 2.27], "largest_move_of_a_slab_atom_but_H_ang": 0.12, "bader_charge_e": -1.5, "atoms'_Hirshfeld_moments_muB": [0.0, -0.1, 0.1, 0.6, 0.2, 0.1], "moment_of_the_cell_muB": 1.0, "work_function_eV": 4.02, "binding_within_the_cluster_lifted_off_and_frozen_eV": 19.3, "binding_of_that_frozen_cluster_to_the_slab_eV": 20.46, "distance_to_its_periodic_image_ang": 5.3, "atoms_from_its_middle_ang": ["Re 1.50 0.28 -0.17", "Re 1.72 -2.36 -0.46", "Re -0.38 0.53 1.44", "Re -2.17 0.62 -0.34", "Re -0.14 2.18 -0.32", "Re -0.54 -1.25 -0.15"], "nearest_slab_atoms_ang": ["W 2.58 -1.00 -2.37", "W 0.01 3.46 -2.48", "W -2.49 2.04 -2.41", "W 0.06 -2.49 -2.41", "W 0.02 0.45 -2.30", "W 2.57 -3.90 -2.43", "W -2.52 -1.05 -2.36", "W 2.54 1.92 -2.33", "C 1.72 -2.43 -3.80"]}}, "lone_adatom": {"binding_against_the_free_atom_eV": {"r²SCAN+rVV10": 6.27, "RPBE": 5.61, "PBEsol": 7.07}, "in_r²SCAN+rVV10": {"each_atom's_nearest_in_the_slab_ang": ["W 2.47, W 2.47, W 2.47"], "heights_over_the_clean_slab's_highest_atom_but_H_ang": [1.85], "largest_move_of_a_slab_atom_but_H_ang": 0.05, "bader_charge_e": -0.56, "atoms'_Hirshfeld_moments_muB": [0.0], "moment_of_the_cell_muB": 0.0, "work_function_eV": 4.41}}, "free_atom's_unpaired_electrons": {"r²SCAN+rVV10": 5.0, "RPBE": 5.0, "PBEsol": 5.0}, "bulk_metal_cohesive_energy_eV": {"r²SCAN+rVV10": 7.96, "RPBE": 7.04, "PBEsol": 8.79}, "clean_slab_in_r²SCAN+rVV10": {"work_function_eV": 5.18}, "other_runs": "Those of the lone adatom, the clean slab and the other references are in this pair's record of two atoms, and each smaller cluster's in its own.", "run_times": ["relaxations with a learned potential, and not DFT, 5 runs (90 atoms): 1 to 25 s each on one shared H100.", "search for a cluster's structures on the learned potential PET-MAD-S v1.6.0 (90 atoms): 367 s on 8 vCPUs (Intel Xeon).", "search for a cluster's structures on the learned potential PET-OMat-S v1.0.0 (90 atoms): 562 s on 8 vCPUs (AMD EPYC).", "r²SCAN+rVV10 points of a first look at a cluster, in the DFT code, 10 runs (90 atoms): 13 to 21 s each on one H100.", "r²SCAN+rVV10 points of a first look at a cluster (first steps chosen on PET-MAD-S v1.6.0, corrected to them), in the DFT code, 6 runs (90 atoms): 22 to 40 s each on one H100.", "r²SCAN+rVV10 points of a first look at a cluster (first steps chosen on PET-OMat-S v1.0.0, corrected to them), in the DFT code, 5 runs (90 atoms): 19 to 26 s each on one H100.", "r²SCAN+rVV10 points that relax a cluster (first steps chosen on PET-OMat-S v1.0.0, corrected to them), in the DFT code (90 atoms): 24 s on one H100.", "r²SCAN+rVV10 points that relax a cluster, with the search for lower states (first steps chosen on PET-MAD-S v1.6.0, corrected to them), in the DFT code (90 atoms): 114 s on one H100.", "r²SCAN+rVV10 points that relax a cluster, with the search for lower states, in the DFT code (90 atoms): 40 s on one H100.", "RPBE points that relax a cluster, with the search for lower states (first steps chosen on PET-MAD-S v1.6.0, corrected to them), in the DFT code (90 atoms): 34 s on one H100.", "PBEsol points that relax a cluster, with the search for lower states (first steps chosen on PET-MAD-S v1.6.0, corrected to them), in the DFT code (90 atoms): 35 s on one H100.", "r²SCAN+rVV10 single points of a cluster lifted off its slab, with the search for lower states, in the DFT code, 2 runs (6 atoms): 25 to 39 s each on one H100.", "RPBE points that relax a cluster, with the search for lower states, in the DFT code (90 atoms): 33 s on one H100.", "PBEsol points that relax a cluster, with the search for lower states, in the DFT code (90 atoms): 30 s on one H100."]}